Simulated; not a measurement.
{"formula": "HgIr2S4", "space_group": "Fd-3m", "property": "orbital make-up of the electronic states", "method": {"name": "r²SCAN, with Löwdin's projections of the states", "program": "our DFT code", "known_error": "In our tests on 61 crystals, our DFT code and VASP agreed within 0.05 eV on a centre and 1 point on a share nine times in ten, but another choice of orbitals often changes a share by 10 to 60% of itself, and typically moves a centre by 0.1 eV, or by 0.3 for an early metal's d and 0.7 for a metal's p."}, "notes": ["Our DFT code projects the states on free atoms' orbitals, made orthogonal by Löwdin's method, and our own script averages over energy, so counts and shares are approximate.", "A shell's centre is the mean energy of the middle 80% of its filled states, over all its element's atoms, and its marks are the means around their 10% and 90% points. Its count includes its share of the bonds, so a formally empty shell has one too.", "Energies are from the valence-band top, and states are counted down to −12 eV, or −17 for Hg 5d and S 3p. A shell may have gaps between its marks, so its centre is a mean and needn't be a level. Weight in a distant band can pull a mark far out, and the centre too.", "The shares of the highest filled and the lowest empty state are means over any states that are degenerate with them. Those within 0.3 eV can differ, since a flatter band nearby can outweigh that state.", "These states are calculated without spin–orbit coupling, which would split Hg 5d and Ir 5d."], "caution": "Some of these results are doubtful; see the notes after them.", "structure": {"origin_choice": 2, "cell": {"a": 10.242}, "sites": [["Hg", "8a", 0.125, 0.125, 0.125], ["Ir", "16d", 0.5, 0.5, 0.5], ["S", "32e", 0.2691, 0.2691, 0.2691]], "relaxed_in": "r²SCAN", "starting_structure": "a guess, made by putting other elements into a structure that a learned potential had relaxed, and scaling its cell"}, "values": {"filled_shells": {"Hg 5d": {"electrons_per_atom": 9.9, "centre_eV": -6.97, "lower_mark_eV": -7.6, "upper_mark_eV": -5.0}, "Ir 5d": {"electrons_per_atom": 7.6, "centre_eV": -2.64, "lower_mark_eV": -5.8, "upper_mark_eV": -0.6}, "S 3p": {"electrons_per_atom": 4.5, "centre_eV": -4.1, "lower_mark_eV": -7.0, "upper_mark_eV": -0.9}}, "shares_within_0.3_eV_of_the_valence_band_top_percent": {"Ir 5d": 50, "S 3p": 45, "Hg 5d": 2, "the rest": 4}, "shares_within_0.3_eV_of_the_conduction_band_bottom_percent": {"Ir 5d": 32, "S 3p": 17, "the rest": 50}, "shares_of_the_highest_filled_state_percent": {"Ir 5d": 51, "S 3p": 44, "Hg 5d": 1, "the rest": 3}, "shares_of_the_lowest_empty_state_percent": {"Ir 5d": 46, "S 3p": 16, "Hg 5d": 1, "the rest": 38}}, "ground_state": {"method": "r²SCAN", "program": "our DFT code", "energy_above_hull_meV_per_atom": 0, "magnetic_order": "none"}, "notes_on_the_results": {"notes": ["The rest of the states lies in shells that aren't named, such as most elements' outer s, or in no orbital, as between the atoms. At the conduction-band bottom it is so large that the named shells are a poor description. Most metals' empty p shells aren't projected on, so their neighbours' counts and shares take in part of that weight.", "The remaining notes are on the crystal's structure and ground state.", "Without spin–orbit coupling, a narrow gap in r²SCAN of a compound of Sb, Te, Hg or Tl can be too wide as well as too narrow."]}, "run_times": {"this_property": ["Our DFT code, r²SCAN single point with density of states (14 atoms, 5×5×5 k-mesh, 10×10×10 k-mesh for the density of states): 7 s on 16 vCPUs (AMD EPYC)."]}}